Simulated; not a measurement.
{"property": "local vibrational modes of a defect", "host": "4H-SiC", "formula": "SiC", "defect": "C on a site of Si paired with F on a site of C", "symbol": "C_Si–F_C", "charge": "-1", "space_group_of_the_host": "P6_3mc", "series": ["Local modes of C on a site of Si paired with another defect, in 4H-SiC", "Local modes of C_Si–F_C in 4H-SiC, by charge", "Local modes of C_Si–F_C(-1) across hosts"], "method": "Every value is calculated by DFT, and not measured, in the plane-wave PAW program VASP 6.6.1, and is in the meta-GGA r²SCAN unless it's under another method's name. The cell has 96 sites, on the lattice of r²SCAN in our DFT code, with one mean-value k-point, a cutoff of 500 eV and the PAW files C_GW_new, F_GW_new and Si. Its charge has a uniform background, and its forces no correction for that. Each run began with a rough one in PBEsol, from neutral atoms, whose mismatch in charge can set off a BRMIX warning there. The form and spin that it starts from were the lowest at this charge in HSE06, in a search of many sites, shapes and spins in our DFT code, on an earlier build, in which this charge is stable for some Fermi levels. That leaves out states whose carrier spreads into the host's bands. Such a search misses a lower form in about 4% of cases. r²SCAN relaxed that start, and moved each light atom (C#2 and F#1) by ±0.02 Å along three axes. The other force constants began as the perfect supercell's in r²SCAN, with guessed springs for new bonds. Those that a local mode needs were then calculated, by further moves along it, until at least 95% of it lay along calculated moves. That analysis is by our own code. To compare methods, the screened hybrid HSE06 and the GGAs PBEsol and RPBE were each set to relax the defect in that cell, and to move it there along the highest of those modes, up to three (only the highest of a degenerate set), allowing for a small change in their shape. All keep that one lattice. Each method's own would change its values. There is no dispersion term, spin–orbit coupling, temperature or zero-point expansion of the lattice.", "lab_check": "For modes of heavier atoms, r²SCAN passed a check against 45 measured lines in semiconductors, with none in an oxide. It found no mode for one. Its harmonic values of the rest were 2.0% off on average and 9% at worst, and its changes between defects in one host were 8% off, with the right sign in 269 of the 270 that were over 3%. HSE06 was about 2% off, and PBEsol and RPBE 3 to 4% too low. Over both H and heavier atoms, 45 isotope shifts were 4.6% off. Most of the measured lines were read in abstracts, reviews and tables, and no mode in a gap of the host's bands was among them.", "known_error": "In 95 defects in oxides, nitrides and other crystals with wide gaps, a cell of about twice this size changed local modes by 0.5% on average and 2.6% at most, but for one that relaxed otherwise. A 2×2×2 k-mesh changed those of about 120 defects by 0.2% on average and 3% at most. Harder PAW files at 950 eV changed 115 defects' modes by 0.5% on average and 7% at most. Moving every atom changed three defects' by at most 0.2%. A mode near a band's edge can count as local in one cell and not in another, and one can be missed if it's weakly localised, above all in a gap, or if it lies mostly on a displaced neighbour. Under 1,000 cm⁻¹ HSE06's values, which come from its forces, are now and then rough. ", "definitions": "A local mode here lies outside the perfect crystal's phonon bands (over 1% above their top, or in a gap and 2.5% clear of them), and has at least 30% of its kinetic energy on the light atoms and their neighbours. The defect's other atoms may have modes of their own, which are given apart, and only where they were calculated and lie over 2% above the bands. The point group is that of the atoms within about 3 Å of the defect, to 0.05 Å. Modes that it makes degenerate are given as one, at their mean, since the cell's shape and its k-points can split them, and can lower the point group too. Wavenumbers are harmonic unless they're called anharmonic, and are for each element's commonest isotope. Whether a mode shows in infrared absorption or Raman scattering isn't calculated. A light atom's force constants and own wavenumbers are with every other atom held, along its three principal axes, and aren't lines of a spectrum. Its quartiles are those of the wavenumbers among which its kinetic energy along that axis is shared once all atoms move. Inside the host's bands these are rough, since they rest mostly on the perfect crystal's force constants, and are no sharp lines. A small v is a vacancy.", "notes": ["In the search this charge was not stable in r²SCAN, so it may not occur in equilibrium.", "PBEsol has no value for a mode that may mix strongly with others in that method, or that it found unstable."], "structure_in_r²SCAN": {"shape": "One F lies 0.75 Å from a 4-fold site of C, with 1 Si at 1.61 Å. One C lies 0.78 Å from a 4-fold site of Si, with 3 C at 1.61 to 1.62 Å. Those two atoms are 2.55 Å apart.", "point_group": "Cs", "atoms_Å": {"F#1": "0.000 0.000 0.000", "C#2": "-0.626 0.331 -2.451", "C#3": "-2.021 -0.459 -2.315", "C#4": "-0.636 1.935 -2.323", "Si#5": "1.161 -0.695 0.878", "C#6": "0.778 -0.477 -2.337"}, "largest_force_left_eV/Å": 0.007}, "electrons_in_r²SCAN": {"net_spin_μB": 0, "least_gap_within_one_spin_at_the_k_point_eV": 1.15, "energies_of_other_net_spins_above_it_unrelaxed_eV": {"2 μB": 1.14}}, "top_of_the_host's_phonon_bands_in_r²SCAN": "956 cm⁻¹, from the force constants of a perfect cell of 160 sites. Those lack the long-range field of the longest longitudinal optical waves, which may lie higher, or in a gap. Without that field a gap among the optical bands can also close, and a mode in it then isn't listed.", "local_modes": [{"r²SCAN_wavenumber_cm⁻¹": 720, "degeneracy": 1, "lies": "in the gap between the host's phonon bands, from 627 to 740 cm⁻¹", "motion": "It's mostly a motion of other atoms, with under a tenth of its kinetic energy on C#2 and F#1.", "shares_of_its_kinetic_energy": {"C#6": 0.25, "C#3": 0.11, "C#4": 0.1, "C#2": 0.04}, "moves_for_a_longest_of_1": {"C#2": "-0.07 0.05 0.38", "C#3": "-0.64 -0.17 -0.09", "C#4": "-0.25 0.58 -0.04", "C#6": "0.93 -0.38 -0.02"}, "changes_of_bonds_with_those_moves": {"C#2–C#3": 0.57, "C#2–C#4": 0.5, "C#2–C#6": 1.05}, "isotopes_in_r²SCAN": [{"change": "¹³C in place of ¹²C at C#2", "wavenumber_cm⁻¹": 719, "shift_cm⁻¹": -1.0}, {"change": "¹³C in place of ¹²C at C#6", "no_value": "It then mixes with other modes, or no longer counts as local."}], "by_method_cm⁻¹": {"r²SCAN": 720, "HSE06": 733, "RPBE": 726}, "methods'_range_as_%_of_their_mean": 1.8}], "light_atoms_in_r²SCAN": [{"atom": "C#2", "neighbours_Å": {"C#3": 1.609, "C#4": 1.609, "C#6": 1.624}, "principal_axes": [{"axis": "-0.49 -0.87 -0.01", "force_constant_eV/Å²": 24.8, "own_wavenumber_cm⁻¹": 750, "quartiles_cm⁻¹": [580, 800, 920]}, {"axis": "-0.87 0.49 -0.01", "force_constant_eV/Å²": 23.0, "own_wavenumber_cm⁻¹": 722, "quartiles_cm⁻¹": [540, 750, 880]}, {"axis": "-0.02 0.00 1.00", "force_constant_eV/Å²": 10.6, "own_wavenumber_cm⁻¹": 490, "quartiles_cm⁻¹": [430, 460, 500]}]}, {"atom": "F#1", "neighbours_Å": {"Si#5": 1.613}, "principal_axes": [{"axis": "-0.75 0.43 -0.49", "force_constant_eV/Å²": 29.2, "own_wavenumber_cm⁻¹": 647, "quartiles_cm⁻¹": [320, 770, 820]}, {"axis": "-0.44 0.22 0.87", "force_constant_eV/Å²": 7.27, "own_wavenumber_cm⁻¹": 322, "quartiles_cm⁻¹": [210, 300, 360]}, {"axis": "0.49 0.87 0.03", "force_constant_eV/Å²": 2.45, "own_wavenumber_cm⁻¹": 187, "quartiles_cm⁻¹": [130, 130, 130]}]}], "bonds_by_method_Å": {"mean from C#2 to C#3, C#4 and C#6": {"r²SCAN": 1.614, "HSE06": 1.607, "PBEsol": 1.584, "RPBE": 1.598}, "F#1–Si#5": {"r²SCAN": 1.613, "HSE06": 1.61, "PBEsol": 1.633, "RPBE": 1.638}}, "host_crystal": {"primitive_cell_Å": ["3.0779 0.0000 0.0000", "-1.5390 2.6655 0.0000", "0.0000 0.0000 10.0772"], "supercell_matrices": {"96 sites": [[4, 2, 0], [-2, 2, 0], [1, 2, 1]]}}, "run_times": ["r²SCAN relaxation, force constants and local modes, in VASP, in the small cell (96 atoms): 4,848 s on 16 vCPUs (Intel Xeon).", "HSE06 relaxation and displacements, in VASP, in the small cell (96 atoms): 847 s on 32 vCPUs (AMD EPYC).", "PBEsol relaxation and displacements, in VASP, in the small cell (96 atoms): 259 s on 16 vCPUs (AMD EPYC).", "RPBE relaxation and displacements, in VASP, in the small cell (96 atoms): 268 s on 16 vCPUs (Intel Xeon).", "r²SCAN single point at another spin, in VASP, in the small cell (96 atoms): 99 s on 16 vCPUs (AMD EPYC)."]}